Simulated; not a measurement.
{"material": "Cmc2₁ Ag₂GeS₃(110) on Pnma YF₃(010)", "family": "junctions of semiconductors and insulators", "design": {"substrate": "YF3", "film": "Ag2GeS3", "fit": 1}, "method": "One abrupt interface between two stoichiometric slabs in vacuum, at 0 K, with the film strained to the substrate. Indices are on the axes of each space group's standard setting. Each crystal was relaxed beforehand in r²SCAN+rVV10 in VASP. The learned potential PET-MAD ranked its faces and endings, and with D3 chose the arrangement, and but for magnetic metals and some other magnets set the film's thinning and inner displacements and each slab's far face, which DFT holds as they are. r²SCAN+rVV10 in our DFT code (PAW, 480 eV, dipole correction) relaxed up to 6 Å on each side of the interface, and the same atoms of each slab alone, for up to three pairs of endings. The values are those of the pair with the highest work of separation less the cost of its two cuts, which is the potential's less what the bare slabs gain in DFT. Band edges are those of the unstrained bulk crystals in HSE06, plus any spin–orbit shift from r²SCAN in VASP, lined up by the atoms' potentials in each slab's middle, and followed to the interface along any field there.", "check_against_measurements": {"summary": "The valence offsets were compared with published measurements on 103 pairs, whatever face was measured, and the conduction offsets on 40, many of them derived from measured gaps. They were 0.91 and 0.93 eV off (root mean square). Half of the valence offsets were within 0.38 eV, but 19 missed by over 1 eV, and the worst by 3.9 eV. Sorted afterwards, those with a face that is said to be made neutral by a partly filled plane, or with a warning of a field, did no better than predicting no change, and those with a gap of over 6 eV were about 1.2 eV off. The work and the dipole are unchecked. About a fifth of the library was added after this comparison: most of its magnets, ordered alloys and semimetals, every crystal of over 24 atoms, and those with Pr, Nd or a noble gas.", "properties": {"valence offset": {"bar": "missed, with a mean error in a change of 0.92 eV, against a bar of 0.35 and 1.76 for predicting no change", "least_change_taken_as_resolved": "0.95 eV"}, "conduction offset": {"bar": "missed, with a mean error in a change of 0.70 eV, against a bar of 0.35 and 1.42 for predicting no change", "least_change_taken_as_resolved": "0.95 eV"}}}, "warnings": ["Nothing tests how far the two crystals would react in time, or whether this interface could be grown. Other faces, endings or oxygen contents can give very different values."], "caution": "Some of these results are doubtful; see the notes after them.", "substrate": {"formula": "YF3", "space_group": "Pnma", "lattice_lengths_A": [6.37, 6.835, 4.34], "face": "(010)", "cells_in_the_ending": 1, "outer_planes_before_relaxing": "F₂, Y₂F₂ at 1.3 Å, F₂ at 2.6 Å", "on_the_relaxed_bare_face": "each element's outermost atom lies at a depth of 0.0 Å for F and 1.3 Å for Y", "hse06_gap_eV": 10.31, "r2scan_rvv10_gap_without_spin_orbit_coupling_eV": 8.72, "spin_orbit_coupling_included": true, "bare_ionisation_energy_eV": 10.78, "bare_electron_affinity_eV": 0.47}, "film": {"formula": "Ag2GeS3", "space_group": "Cmc2_1", "lattice_lengths_A": [11.71, 6.995, 6.43], "face": "(110)", "cells_in_the_ending": 1, "outer_planes_before_relaxing": "GeS₂, Ag at 0.3 Å, Ag₂S at 2.1 Å, S at 2.4 Å", "on_the_relaxed_bare_face": "each element's outermost atom lies at a depth of 0.0 Å for S, 0.7 Å for Ge and 1.0 Å for Ag", "note": "The lattice lengths are the unstrained crystal's, and the bare levels the strained film's.", "hse06_gap_eV": 1.62, "r2scan_rvv10_gap_without_spin_orbit_coupling_eV": 0.92, "spin_orbit_coupling_included": true, "bare_ionisation_energy_eV": 6.28, "bare_electron_affinity_eV": 4.66}, "fit": "2 cells of Ag₂GeS₃(110) on 3 of YF₃(010), with [001] along [100], in 82.9 Å² and 240 atoms; the film is strained by −0.9% and −4.5% in the plane and +3.4% along its normal", "values": {"valence_offset_eV": 4.93, "conduction_offset_eV": -3.77, "work_of_separation_J_per_m2": 0.28, "shortest_distance_across_A": 1.92, "interface_dipole_eV": 0.42, "alignment": "straddling (type I), with the lower conduction edge in Ag₂GeS₃ and the higher valence edge in Ag₂GeS₃"}, "standard_errors": {}, "definitions": {"valence_offset_eV": "The film's valence edge less the substrate's.", "conduction_offset_eV": "The film's conduction edge less the substrate's.", "work_of_separation_J_per_m2": "The energy to part the interface into two relaxed slabs, with the film still strained.", "shortest_distance_across_A": "The shortest distance between an atom of the substrate and one of the film.", "interface_dipole_eV": "How far joining raises the film's levels against the substrate's, from where a common vacuum level puts them."}, "search": ["the learned potential PET-MAD, with D3's dispersion, relaxed 32 placings, and has a work of separation of 0.28 J/m² for this one", "YF₃ ends, before relaxing and in one cell of its face, in F₂, Y₂F₂ at 1.3 Å, F₂ at 2.6 Å", "Ag₂GeS₃ ends, before relaxing and in one cell of its face, in GeS₂, Ag at 0.3 Å, Ag₂S at 2.1 Å, S at 2.4 Å"], "other_endings": [], "bonding": "shortest distance across 1.92 Å (Ge–F, the film's atom first); contacts within 1.17 times their covalent radii and 0.7 Å of both atoms' shortest: Ge–F 1.2 per nm² at 1.92 Å, S–Y 2.4 per nm² at 3.00 Å", "structure": {"cell_A": [[0.0, 6.37, 0.0], [-13.019, 0.0, 0.0], [0.0, 0.0, 60.48]], "symbols": "F F Y Y F F F F F F Y Y F F F F F F Y Y F F F F F F Y Y F F F F F F Y Y F F F F F F Y Y F F F F F F Y Y F F F F F F Y Y F F F F F F Y Y F F F F F F Y Y F F F F F F Y Y F F F F F F Y Y F F F F F F Y Y F F F F F F Y Y F F F F F F Y Y F F F F F F Y Y F F F F F F Y Y F F F F F F Y Y F F F F S S Ge Ag S Ag Ag S Ag Ge S S S S Ge Ag S Ag Ag S Ag Ge S S S S Ge Ag S Ag Ag S Ag Ge S S S S Ge Ag S Ag Ag S Ag Ge S S S S Ge Ag S Ag Ag S Ag Ge S S S S Ge Ag S Ag Ag S Ag Ge S S S S Ge Ag S Ag Ag S Ag Ge S S S S Ge Ag S Ag Ag S Ag Ge S S", "substrate_atoms": 144, "positions_from_the_learned_potential_A": [[-5.91, 4.19, 7.73], [-4.94, 1.01, 7.73], [-4.68, 5.56, 9.0], [-6.17, 2.38, 9.0], [-8.23, 3.32, 8.96], [-6.95, 0.13, 8.96], [-4.89, 1.05, 10.32], [-5.96, 4.24, 10.32], [-8.16, 5.33, 11.15], [-7.03, 2.14, 11.15], [-8.41, 0.84, 12.44], [-6.79, 4.02, 12.44], [-4.71, 3.05, 12.45], [-6.14, 6.23, 12.45], [-7.02, 2.13, 13.73], [-8.17, 5.31, 13.73], [-6.0, 4.24, 14.59], [-4.85, 1.06, 14.59], [-4.61, 5.54, 15.87], [-6.24, 2.35, 15.87], [-8.31, 3.32, 15.87], [-6.88, 0.13, 15.87], [-4.85, 1.06, 17.15], [-6.0, 4.24, 17.15], [-8.17, 5.31, 18.01], [-7.02, 2.13, 18.01], [-8.41, 0.83, 19.29], [-6.78, 4.02, 19.29], [-4.71, 3.05, 19.29], [-6.14, 6.24, 19.29], [-7.02, 2.13, 20.57], [-8.17, 5.31, 20.57], [-6.0, 4.24, 21.43], [-4.85, 1.06, 21.43], [-4.62, 5.53, 22.73], [-6.23, 2.34, 22.74], [-8.29, 3.32, 22.73], [-6.87, 0.13, 22.71], [-4.9, 1.02, 24.06], [-5.99, 4.2, 24.06], [-8.1, 5.34, 24.84], [-7.03, 2.14, 25.06], [-8.49, 0.81, 26.12], [-6.83, 4.09, 26.25], [-4.85, 2.96, 26.39], [-6.05, 6.2, 26.33], [-7.42, 1.61, 27.96], [-8.35, 5.4, 27.33], [-1.57, 4.19, 7.73], [-0.6, 1.01, 7.73], [-0.34, 5.56, 9.0], [-1.83, 2.38, 9.0], [-3.89, 3.32, 8.96], [-2.61, 0.13, 8.96], [-0.55, 1.05, 10.32], [-1.62, 4.24, 10.32], [-3.82, 5.33, 11.15], [-2.69, 2.14, 11.15], [-4.07, 0.84, 12.44], [-2.45, 4.02, 12.44], [-0.37, 3.05, 12.45], [-1.8, 6.23, 12.45], [-2.68, 2.13, 13.73], [-3.83, 5.31, 13.73], [-1.66, 4.24, 14.59], [-0.51, 1.06, 14.59], [-0.27, 5.54, 15.87], [-1.9, 2.35, 15.87], [-3.97, 3.32, 15.87], [-2.54, 0.13, 15.87], [-0.51, 1.06, 17.15], [-1.66, 4.24, 17.15], [-3.83, 5.31, 18.01], [-2.68, 2.13, 18.01], [-4.07, 0.83, 19.29], [-2.44, 4.02, 19.29], [-0.37, 3.05, 19.29], [-1.8, 6.24, 19.29], [-2.68, 2.13, 20.57], [-3.83, 5.31, 20.57], [-1.66, 4.24, 21.43], [-0.51, 1.06, 21.43], [-0.28, 5.53, 22.68], [-1.92, 2.34, 22.7], [-3.99, 3.31, 22.71], [-2.55, 0.13, 22.72], [-0.52, 1.07, 23.98], [-1.67, 4.23, 23.97], [-3.82, 5.29, 24.9], [-2.77, 2.14, 24.82], [-3.96, 0.78, 26.27], [-2.43, 3.98, 26.12], [-0.34, 3.09, 26.05], [-1.72, 6.23, 26.12], [-2.49, 2.15, 27.31], [-3.58, 5.24, 27.47], [-10.25, 4.19, 7.73], [-9.28, 1.01, 7.73], [-9.02, 5.56, 9.0], [-10.51, 2.38, 9.0], [-12.57, 3.32, 8.96], [-11.29, 0.13, 8.96], [-9.23, 1.05, 10.32], [-10.3, 4.24, 10.32], [-12.5, 5.33, 11.15], [-11.37, 2.14, 11.15], [-12.75, 0.84, 12.44], [-11.13, 4.02, 12.44], [-9.05, 3.05, 12.45], [-10.48, 6.23, 12.45], [-11.36, 2.13, 13.73], [-12.51, 5.31, 13.73], [-10.34, 4.24, 14.59], [-9.19, 1.06, 14.59], [-8.95, 5.54, 15.87], [-10.58, 2.35, 15.87], [-12.65, 3.32, 15.87], [-11.22, 0.13, 15.87], [-9.19, 1.06, 17.15], [-10.34, 4.24, 17.15], [-12.51, 5.31, 18.01], [-11.36, 2.13, 18.01], [-12.75, 0.83, 19.29], [-11.12, 4.02, 19.29], [-9.05, 3.05, 19.29], [-10.48, 6.24, 19.29], [-11.36, 2.13, 20.57], [-12.51, 5.31, 20.57], [-10.34, 4.24, 21.43], [-9.19, 1.06, 21.43], [-8.94, 5.53, 22.69], [-10.58, 2.35, 22.68], [-12.64, 3.33, 22.71], [-11.2, 0.13, 22.72], [-9.15, 1.07, 23.97], [-10.29, 4.23, 24.02], [-12.49, 5.32, 24.79], [-11.33, 2.13, 24.8], [-12.7, 0.84, 26.08], [-11.18, 4.02, 26.1], [-9.03, 3.06, 26.32], [-10.5, 6.26, 26.06], [-11.37, 2.18, 27.3], [-12.47, 5.38, 27.34], [-0.2, 0.57, 52.75], [-2.57, 4.11, 52.69], [-0.77, 5.02, 52.02], [-2.2, 1.82, 51.77], [-12.53, 3.97, 50.62], [-3.55, 4.68, 50.41], [-12.67, 1.43, 50.41], [-3.7, 0.82, 50.05], [-0.54, 4.8, 48.51], [-2.71, 1.39, 48.2], [-0.6, 0.92, 48.14], [-2.86, 3.71, 48.1], [-3.74, 0.52, 46.37], [-12.46, 4.1, 46.3], [-3.85, 4.58, 46.23], [-12.52, 1.61, 45.94], [-2.85, 4.02, 44.38], [-0.42, 4.78, 44.1], [-3.09, 1.53, 44.13], [-0.62, 0.88, 43.85], [-3.99, 4.77, 42.3], [-12.65, 1.4, 41.99], [-4.04, 0.88, 41.92], [-12.78, 3.71, 41.87], [-0.65, 0.52, 40.16], [-2.87, 4.1, 40.09], [-0.76, 4.58, 40.01], [-2.92, 1.61, 39.73], [-12.78, 4.02, 38.17], [-3.84, 4.78, 37.89], [-0.01, 1.53, 37.92], [-4.05, 0.88, 37.64], [-0.91, 4.77, 36.09], [-3.05, 1.4, 35.78], [-0.95, 0.88, 35.71], [-3.19, 3.71, 35.66], [-4.1, 0.5, 33.93], [-12.78, 4.04, 33.94], [-4.26, 4.55, 33.83], [-12.96, 1.6, 33.41], [-3.36, 3.89, 31.95], [-0.88, 4.24, 31.73], [-3.5, 1.39, 31.5], [-1.1, 0.45, 31.55], [-4.54, 5.23, 30.27], [-12.76, 1.41, 30.2], [-4.52, 1.12, 29.21], [-0.32, 3.33, 29.43], [-6.71, 0.57, 52.75], [-9.08, 4.11, 52.69], [-7.28, 5.02, 52.02], [-8.71, 1.82, 51.77], [-6.02, 3.97, 50.62], [-10.06, 4.68, 50.41], [-6.16, 1.43, 50.41], [-10.21, 0.82, 50.05], [-7.05, 4.8, 48.51], [-9.21, 1.39, 48.2], [-7.1, 0.92, 48.14], [-9.37, 3.71, 48.1], [-10.25, 0.52, 46.37], [-5.95, 4.1, 46.3], [-10.36, 4.58, 46.23], [-6.01, 1.61, 45.94], [-9.36, 4.02, 44.38], [-6.92, 4.78, 44.1], [-9.6, 1.53, 44.13], [-7.13, 0.88, 43.85], [-10.5, 4.77, 42.3], [-6.14, 1.4, 41.99], [-10.55, 0.88, 41.92], [-6.27, 3.71, 41.87], [-7.16, 0.52, 40.16], [-9.37, 4.1, 40.09], [-7.27, 4.58, 40.01], [-9.43, 1.61, 39.73], [-6.27, 4.02, 38.17], [-10.35, 4.78, 37.89], [-6.52, 1.53, 37.92], [-10.56, 0.88, 37.64], [-7.42, 4.77, 36.09], [-9.56, 1.4, 35.78], [-7.46, 0.88, 35.71], [-9.7, 3.71, 35.66], [-10.59, 0.55, 33.94], [-6.37, 4.08, 33.85], [-10.69, 4.61, 33.83], [-6.41, 1.56, 33.4], [-9.55, 4.08, 32.06], [-7.14, 5.02, 31.65], [-10.07, 1.68, 31.58], [-7.54, 1.1, 31.23], [-11.34, 4.39, 30.39], [-6.47, 1.99, 29.56], [-10.95, 0.42, 29.66], [-6.62, 4.12, 29.25]], "relaxed_positions_A": [[-5.91, 4.19, 7.73], [-4.94, 1.01, 7.73], [-4.68, 5.56, 9.0], [-6.17, 2.38, 9.0], [-8.23, 3.32, 8.96], [-6.95, 0.13, 8.96], [-4.89, 1.05, 10.32], [-5.96, 4.24, 10.32], [-8.16, 5.33, 11.15], [-7.03, 2.14, 11.15], [-8.41, 0.84, 12.44], [-6.79, 4.02, 12.44], [-4.71, 3.05, 12.45], [-6.14, 6.23, 12.45], [-7.02, 2.13, 13.73], [-8.17, 5.31, 13.73], [-6.0, 4.24, 14.59], [-4.85, 1.06, 14.59], [-4.61, 5.54, 15.87], [-6.24, 2.35, 15.87], [-8.31, 3.32, 15.87], [-6.88, 0.13, 15.87], [-4.85, 1.06, 17.15], [-6.0, 4.24, 17.15], [-8.17, 5.31, 18.01], [-7.02, 2.13, 18.01], [-8.41, 0.83, 19.29], [-6.78, 4.02, 19.29], [-4.71, 3.05, 19.29], [-6.14, 6.24, 19.29], [-7.02, 2.13, 20.57], [-8.17, 5.31, 20.57], [-6.0, 4.24, 21.43], [-4.85, 1.06, 21.43], [-4.63, 5.54, 22.73], [-6.22, 2.35, 22.75], [-8.28, 3.32, 22.72], [-6.88, 0.14, 22.7], [-4.9, 1.01, 24.05], [-5.98, 4.2, 24.05], [-8.09, 5.34, 24.81], [-7.03, 2.14, 25.02], [-8.47, 0.8, 26.1], [-6.84, 4.07, 26.24], [-4.86, 2.95, 26.35], [-6.06, 6.18, 26.29], [-7.38, 1.64, 27.9], [-8.36, 5.38, 27.3], [-1.57, 4.19, 7.73], [-0.6, 1.01, 7.73], [-0.34, 5.56, 9.0], [-1.83, 2.38, 9.0], [-3.89, 3.32, 8.96], [-2.61, 0.13, 8.96], [-0.55, 1.05, 10.32], [-1.62, 4.24, 10.32], [-3.82, 5.33, 11.15], [-2.69, 2.14, 11.15], [-4.07, 0.84, 12.44], [-2.45, 4.02, 12.44], [-0.37, 3.05, 12.45], [-1.8, 6.23, 12.45], [-2.68, 2.13, 13.73], [-3.83, 5.31, 13.73], [-1.66, 4.24, 14.59], [-0.51, 1.06, 14.59], [-0.27, 5.54, 15.87], [-1.9, 2.35, 15.87], [-3.97, 3.32, 15.87], [-2.54, 0.13, 15.87], [-0.51, 1.06, 17.15], [-1.66, 4.24, 17.15], [-3.83, 5.31, 18.01], [-2.68, 2.13, 18.01], [-4.07, 0.83, 19.29], [-2.44, 4.02, 19.29], [-0.37, 3.05, 19.29], [-1.8, 6.24, 19.29], [-2.68, 2.13, 20.57], [-3.83, 5.31, 20.57], [-1.66, 4.24, 21.43], [-0.51, 1.06, 21.43], [-0.29, 5.54, 22.68], [-1.91, 2.35, 22.7], [-3.99, 3.32, 22.69], [-2.56, 0.14, 22.71], [-0.52, 1.07, 23.98], [-1.67, 4.24, 23.96], [-3.82, 5.29, 24.87], [-2.78, 2.14, 24.79], [-3.96, 0.78, 26.24], [-2.43, 3.98, 26.1], [-0.35, 3.08, 26.04], [-1.71, 6.23, 26.1], [-2.5, 2.13, 27.27], [-3.6, 5.24, 27.44], [-10.25, 4.19, 7.73], [-9.28, 1.01, 7.73], [-9.02, 5.56, 9.0], [-10.51, 2.38, 9.0], [-12.57, 3.32, 8.96], [-11.29, 0.13, 8.96], [-9.23, 1.05, 10.32], [-10.3, 4.24, 10.32], [-12.5, 5.33, 11.15], [-11.37, 2.14, 11.15], [-12.75, 0.84, 12.44], [-11.13, 4.02, 12.44], [-9.05, 3.05, 12.45], [-10.48, 6.23, 12.45], [-11.36, 2.13, 13.73], [-12.51, 5.31, 13.73], [-10.34, 4.24, 14.59], [-9.19, 1.06, 14.59], [-8.95, 5.54, 15.87], [-10.58, 2.35, 15.87], [-12.65, 3.32, 15.87], [-11.22, 0.13, 15.87], [-9.19, 1.06, 17.15], [-10.34, 4.24, 17.15], [-12.51, 5.31, 18.01], [-11.36, 2.13, 18.01], [-12.75, 0.83, 19.29], [-11.12, 4.02, 19.29], [-9.05, 3.05, 19.29], [-10.48, 6.24, 19.29], [-11.36, 2.13, 20.57], [-12.51, 5.31, 20.57], [-10.34, 4.24, 21.43], [-9.19, 1.06, 21.43], [-8.94, 5.54, 22.69], [-10.57, 2.36, 22.68], [-12.64, 3.33, 22.69], [-11.21, 0.14, 22.7], [-9.15, 1.08, 23.96], [-10.28, 4.23, 24.01], [-12.48, 5.32, 24.76], [-11.35, 2.13, 24.77], [-12.69, 0.83, 26.07], [-11.18, 4.01, 26.09], [-9.03, 3.06, 26.28], [-10.5, 6.26, 26.04], [-11.36, 2.18, 27.26], [-12.47, 5.36, 27.29], [-0.22, 0.53, 52.73], [-2.59, 4.07, 52.67], [-0.79, 4.99, 52.0], [-2.22, 1.79, 51.75], [-12.55, 3.93, 50.6], [-3.57, 4.64, 50.39], [-12.69, 1.39, 50.39], [-3.72, 0.78, 50.03], [-0.56, 4.77, 48.49], [-2.73, 1.36, 48.18], [-0.62, 0.88, 48.11], [-2.88, 3.68, 48.07], [-3.76, 0.49, 46.35], [-12.48, 4.07, 46.28], [-3.87, 4.54, 46.2], [-12.54, 1.58, 45.92], [-2.87, 3.99, 44.36], [-0.44, 4.74, 44.08], [-3.11, 1.5, 44.11], [-0.64, 0.85, 43.83], [-4.01, 4.74, 42.28], [-12.67, 1.37, 41.97], [-4.06, 0.85, 41.9], [-12.8, 3.68, 41.85], [-0.67, 0.49, 40.13], [-2.89, 4.07, 40.06], [-0.78, 4.54, 39.99], [-2.94, 1.58, 39.71], [-12.8, 3.99, 38.15], [-3.86, 4.74, 37.87], [-0.03, 1.5, 37.9], [-4.07, 0.85, 37.62], [-0.93, 4.74, 36.07], [-3.07, 1.37, 35.76], [-0.97, 0.85, 35.69], [-3.21, 3.68, 35.64], [-4.11, 0.49, 33.91], [-12.81, 4.04, 33.88], [-4.28, 4.54, 33.82], [-12.84, 1.55, 33.52], [-3.38, 3.89, 31.93], [-0.94, 4.33, 31.65], [-3.46, 1.37, 31.46], [-1.06, 0.51, 31.61], [-4.54, 5.27, 30.25], [-12.7, 1.46, 30.26], [-4.52, 1.13, 29.17], [-0.34, 3.32, 29.4], [-6.73, 0.53, 52.73], [-9.1, 4.07, 52.67], [-7.3, 4.99, 52.0], [-8.73, 1.79, 51.75], [-6.04, 3.93, 50.6], [-10.08, 4.64, 50.39], [-6.18, 1.39, 50.39], [-10.23, 0.78, 50.03], [-7.07, 4.77, 48.49], [-9.23, 1.36, 48.18], [-7.12, 0.88, 48.11], [-9.39, 3.68, 48.07], [-10.27, 0.49, 46.35], [-5.97, 4.07, 46.28], [-10.38, 4.54, 46.2], [-6.03, 1.58, 45.92], [-9.38, 3.99, 44.36], [-6.94, 4.74, 44.08], [-9.62, 1.5, 44.11], [-7.15, 0.85, 43.83], [-10.52, 4.74, 42.28], [-6.16, 1.37, 41.97], [-10.57, 0.85, 41.9], [-6.29, 3.68, 41.85], [-7.18, 0.49, 40.13], [-9.4, 4.07, 40.06], [-7.29, 4.54, 39.99], [-9.45, 1.58, 39.71], [-6.29, 3.99, 38.15], [-10.37, 4.74, 37.87], [-6.54, 1.5, 37.9], [-10.58, 0.85, 37.62], [-7.44, 4.74, 36.07], [-9.58, 1.37, 35.76], [-7.48, 0.85, 35.69], [-9.72, 3.68, 35.64], [-10.51, 0.52, 33.87], [-6.39, 4.06, 33.83], [-10.71, 4.58, 33.82], [-6.45, 1.53, 33.4], [-9.54, 4.05, 32.06], [-7.15, 5.03, 31.62], [-10.09, 1.77, 31.29], [-7.58, 1.11, 31.18], [-11.37, 4.34, 30.42], [-6.46, 2.0, 29.55], [-11.01, 0.33, 29.56], [-6.61, 4.13, 29.23]], "largest_force_eV_per_A": 0.054}, "notes_on_the_results": {"warnings": ["The crystals have begun to react or mix, and the values include that. These atoms have lost at least half of their shortest bonds to their own crystal, and are bonded to the other: 1 F of YF₃ (from Y to Ge)."]}, "run_times": ["structure search with the learned potential PET-MAD and D3 (240 atoms): 659 s on 16 vCPUs (AMD EPYC).", "r²SCAN+rVV10 potentials and edges of a bulk crystal in our DFT code, 2 runs (12 to 16 atoms): 5 to 7 s each on 16 vCPUs (AMD EPYC).", "HSE06 band edges of a bulk crystal in our DFT code, 2 runs (12 to 16 atoms): 9 to 14 s each on 16 vCPUs (AMD EPYC, Intel Xeon).", "r²SCAN+rVV10 relaxation of a slab in our DFT code, 3 runs (96 to 240 atoms): 114 to 1,864 s each on 16 vCPUs (AMD EPYC).", "r²SCAN+rVV10 single point of a slab in our DFT code, 3 runs (96 to 240 atoms): 42 to 474 s each on 16 vCPUs (AMD EPYC, Intel Xeon)."]}